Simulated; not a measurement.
{"material": "P-1 HfZrO₄(001) [baddeleyite (001)] on P3₁21 AlPO₄(10-10)", "family": "junctions of semiconductors and insulators", "design": {"substrate": "AlPO4", "film": "HfZrO4", "fit": 1}, "method": "One abrupt interface between two stoichiometric slabs in vacuum, at 0 K, with the film strained to the substrate. Indices are on the axes of each space group's standard setting. Each crystal was relaxed beforehand in r²SCAN+rVV10 in VASP. The learned potential PET-MAD ranked its faces and endings, and with D3 chose the arrangement, and but for magnetic metals and some other magnets set the film's thinning and inner displacements and each slab's far face, which DFT holds as they are. r²SCAN+rVV10 in our DFT code (PAW, 480 eV, dipole correction) relaxed up to 6 Å on each side of the interface, and the same atoms of each slab alone, for up to three pairs of endings. The values are those of the pair with the highest work of separation less the cost of its two cuts, which is the potential's less what the bare slabs gain in DFT. Band edges are those of the unstrained bulk crystals in HSE06, plus any spin–orbit shift from r²SCAN in VASP, lined up by the atoms' potentials in each slab's middle, and followed to the interface along any field there.", "check_against_measurements": {"summary": "The valence offsets were compared with published measurements on 103 pairs, whatever face was measured, and the conduction offsets on 40, many of them derived from measured gaps. They were 0.91 and 0.93 eV off (root mean square). Half of the valence offsets were within 0.38 eV, but 19 missed by over 1 eV, and the worst by 3.9 eV. Sorted afterwards, those with a face that is said to be made neutral by a partly filled plane, or with a warning of a field, did no better than predicting no change, and those with a gap of over 6 eV were about 1.2 eV off. The work and the dipole are unchecked. About a fifth of the library was added after this comparison: most of its magnets, ordered alloys and semimetals, every crystal of over 24 atoms, and those with Pr, Nd or a noble gas.", "properties": {"valence offset": {"bar": "missed, with a mean error in a change of 0.92 eV, against a bar of 0.35 and 1.76 for predicting no change", "least_change_taken_as_resolved": "0.95 eV"}, "conduction offset": {"bar": "missed, with a mean error in a change of 0.70 eV, against a bar of 0.35 and 1.42 for predicting no change", "least_change_taken_as_resolved": "0.95 eV"}}}, "warnings": ["HfZrO₄ is a small ordered cell, which stands for a crystal whose mixed atoms are usually disordered. Its gap and band edges may differ from a random one's by a few tenths of an eV.", "Nothing tests how far the two crystals would react in time, or whether this interface could be grown. Other faces, endings or oxygen contents can give very different values."], "caution": "Some of these results are doubtful; see the notes after them.", "substrate": {"formula": "AlPO4", "space_group": "P3_121", "lattice_lengths_A": [4.892, 4.892, 10.883], "face": "(10-10)", "cells_in_the_ending": 1, "outer_planes_before_relaxing": "O, PO at 1.2 Å, AlO at 1.8 Å, O₂ at 2.4 Å", "on_the_relaxed_bare_face": "each element's outermost atom lies at a depth of 0.0 Å for O, 0.9 Å for P and 1.4 Å for Al", "hse06_gap_eV": 7.84, "r2scan_rvv10_gap_without_spin_orbit_coupling_eV": 6.56, "spin_orbit_coupling_included": false, "bare_ionisation_energy_eV": 10.09, "bare_electron_affinity_eV": 2.24}, "film": {"formula": "HfZrO4", "space_group": "P-1", "lattice_lengths_A": [5.118, 5.194, 5.295], "face": "(001)", "cells_in_the_ending": 1, "outer_planes_before_relaxing": "O, ZrO at 0.8 Å, HfO at 1.6 Å, O₂ at 2.5 Å (the cut goes through a plane of O₂, and leaves it partly filled, with O)", "on_the_relaxed_bare_face": "each element's outermost atom lies at a depth of 0.0 Å for O, 0.9 Å for Zr and 1.2 Å for Hf", "note": "The lattice lengths are the unstrained crystal's, and the bare levels the strained film's.", "hse06_gap_eV": 5.37, "r2scan_rvv10_gap_without_spin_orbit_coupling_eV": 4.29, "spin_orbit_coupling_included": true, "bare_ionisation_energy_eV": 8.15, "bare_electron_affinity_eV": 2.78}, "fit": "2 cells of HfZrO₄(001) on 1 of AlPO₄(10-10), with [100] along [1-210], in 53.2 Å² and 186 atoms; the film is strained by +4.8% and −4.4% in the plane and −0.6% along its normal", "values": {"valence_offset_eV": 2.8, "conduction_offset_eV": 0.33, "work_of_separation_J_per_m2": 1.23, "shortest_distance_across_A": 1.71, "interface_dipole_eV": 0.87, "alignment": "staggered (type II), with the lower conduction edge in AlPO₄ and the higher valence edge in HfZrO₄"}, "standard_errors": {"valence_offset_eV": 0.01, "conduction_offset_eV": 0.01, "interface_dipole_eV": 0.03}, "definitions": {"valence_offset_eV": "The film's valence edge less the substrate's.", "conduction_offset_eV": "The film's conduction edge less the substrate's.", "work_of_separation_J_per_m2": "The energy to part the interface into two relaxed slabs, with the film still strained.", "shortest_distance_across_A": "The shortest distance between an atom of the substrate and one of the film.", "interface_dipole_eV": "How far joining raises the film's levels against the substrate's, from where a common vacuum level puts them.", "standard_errors": "Rough allowances for tied endings, a field in a slab, charge in r²SCAN's bands or a semimetal's gap on the k-mesh. They aren't statistical, and leave out the method's own error."}, "search": ["the learned potential PET-MAD, with D3's dispersion, relaxed 64 placings of 2 pairs of endings, and has a work of separation of 1.30 J/m² for this one", "AlPO₄ ends, before relaxing and in one cell of its face, in O, PO at 1.2 Å, AlO at 1.8 Å, O₂ at 2.4 Å", "HfZrO₄ ends, before relaxing and in one cell of its face, in O, ZrO at 0.8 Å, HfO at 1.6 Å, O₂ at 2.5 Å (the cut goes through a plane of O₂, and leaves it partly filled, with O)", "HfZrO₄'s indices are on its ordered cell's axes, and its (001) is the (001) face of its parent baddeleyite"], "other_endings": ["in the same DFT with HfZrO₄ ending in O, HfO at 0.8 Å, ZrO at 1.5 Å, O₂ at 2.5 Å (the cut goes through a plane of O₂, and leaves it partly filled, with O), which ranks 0.02 J/m² behind: valence offset +2.79 eV, conduction offset +0.32 eV, dipole +0.94 eV and work of separation 1.24 J/m², with a bare ionisation energy of 8.23 eV for HfZrO₄ and O–Al nearest across (its joined cell's furthest atom, of O, moved 1.34 Å; less sure, for a rearranged joined cell and a rearranged bare slab)", "another pair of endings ties with the first, in this ranking or in the potential's alone, so its values could have come first"], "bonding": "shortest distance across 1.71 Å (O–Al, the film's atom first); contacts within 1.17 times their covalent radii and 0.7 Å of both atoms' shortest: O–Al 1.9 per nm² at 1.71 Å, Zr–O 3.8 per nm² at 2.26–2.57 Å, Hf–O 3.8 per nm² at 2.32–2.79 Å", "structure": {"cell_A": [[4.892, 0.0, 0.0], [0.0, 10.883, 0.0], [0.0, 0.0, 57.6]], "symbols": "O O P Al O O O O Al P O O O O O O P Al Al P O O O O O O Al P O O O O O O P Al Al P O O O O O O Al P O O O O O O P Al Al P O O O O O O Al P O O O O O O P Al Al P O O O O O O Al P O O O O Al P O O O O Zr Hf O O O O Hf Zr O O O O Zr Hf O O O O Hf Zr O O O O Zr Hf O O O O Hf Zr O O O O Zr Hf O O O O Hf Zr O O O O Zr Hf O O O O Hf Zr O O O O Zr Hf O O O O Hf Zr O O O O Zr Hf O O O O Hf Zr O O O O Zr Hf O O O O Hf Zr O O", "substrate_atoms": 90, "positions_from_the_learned_potential_A": [[4.5, 2.46, 6.75], [2.45, 1.32, 7.79], [3.93, 1.81, 7.92], [1.43, 0.25, 8.59], [4.66, 0.5, 8.43], [3.94, 2.71, 9.22], [3.71, 8.45, 9.13], [1.91, 10.12, 9.85], [3.44, 2.73, 10.82], [2.85, 8.9, 10.21], [1.88, 7.85, 10.8], [1.77, 2.13, 10.99], [3.64, 9.49, 11.46], [3.63, 4.21, 11.64], [4.44, 1.39, 11.94], [4.46, 6.53, 12.04], [1.08, 1.71, 12.29], [1.15, 7.26, 12.22], [3.46, 10.72, 12.6], [3.58, 5.42, 12.59], [1.81, 0.49, 12.85], [2.15, 5.9, 12.78], [1.1, 2.86, 13.28], [1.08, 8.54, 13.44], [4.1, 4.93, 13.95], [4.2, 10.21, 14.08], [0.19, 3.63, 14.57], [0.19, 9.07, 14.57], [4.2, 7.92, 15.05], [4.1, 2.33, 15.18], [1.08, 9.58, 15.69], [1.15, 4.3, 15.84], [2.15, 1.3, 16.31], [1.99, 6.59, 16.32], [3.57, 1.81, 16.52], [3.57, 7.26, 16.52], [1.13, 0.0, 16.85], [1.13, 5.44, 16.85], [4.43, 0.67, 17.05], [4.6, 5.95, 17.06], [3.6, 2.96, 17.53], [3.53, 8.56, 17.68], [1.66, 4.93, 18.18], [1.75, 10.21, 18.32], [2.63, 3.63, 18.8], [2.64, 9.07, 18.8], [1.75, 7.92, 19.28], [1.66, 2.33, 19.42], [3.53, 9.58, 19.93], [3.6, 4.3, 20.08], [4.6, 1.3, 20.54], [4.43, 6.59, 20.56], [1.13, 1.81, 20.75], [1.13, 7.26, 20.76], [3.57, 0.0, 21.08], [3.57, 5.44, 21.09], [1.99, 0.67, 21.28], [2.15, 5.95, 21.3], [1.15, 2.96, 21.76], [1.08, 8.56, 21.91], [4.1, 4.93, 22.42], [4.2, 10.21, 22.56], [0.19, 3.63, 23.04], [0.19, 9.07, 23.04], [4.2, 7.92, 23.52], [4.1, 2.33, 23.66], [1.06, 9.6, 24.21], [1.2, 4.32, 24.25], [2.27, 1.34, 25.0], [1.75, 6.76, 24.39], [3.7, 1.86, 25.06], [3.36, 7.32, 24.91], [1.26, 10.85, 25.45], [1.07, 5.58, 25.08], [4.6, 0.76, 25.61], [4.43, 5.84, 25.4], [3.84, 3.12, 25.94], [3.22, 8.22, 26.35], [1.82, 5.34, 26.38], [1.87, 10.19, 26.95], [3.38, 4.57, 26.73], [2.33, 8.82, 27.5], [1.05, 7.95, 27.58], [3.09, 8.8, 28.8], [2.67, 3.84, 28.26], [4.02, 5.78, 28.06], [0.38, 6.92, 28.8], [3.01, 5.04, 29.13], [1.82, 5.96, 29.39], [3.9, 4.66, 30.28], [1.56, 4.85, 50.85], [4.33, 7.66, 50.41], [2.72, 3.5, 49.92], [0.5, 6.14, 49.66], [3.88, 4.92, 49.21], [2.03, 7.28, 48.76], [1.59, 4.42, 48.29], [4.73, 6.73, 47.62], [3.02, 5.63, 47.34], [0.9, 8.35, 46.99], [4.11, 4.02, 46.69], [2.42, 7.19, 46.01], [1.91, 4.65, 45.73], [0.24, 7.82, 44.96], [3.4, 3.44, 44.74], [1.31, 6.15, 44.35], [4.48, 5.1, 44.13], [2.82, 7.32, 43.36], [2.28, 4.49, 43.15], [0.63, 6.72, 42.37], [3.8, 5.66, 42.15], [1.71, 8.38, 41.77], [4.87, 4.0, 41.55], [3.24, 7.2, 40.76], [2.7, 4.64, 40.55], [1.06, 7.83, 39.76], [4.22, 3.45, 39.55], [2.14, 6.16, 39.16], [0.41, 5.11, 38.94], [3.65, 7.33, 38.17], [3.11, 4.5, 37.96], [1.45, 6.73, 37.18], [4.62, 5.68, 36.96], [2.53, 8.39, 36.57], [0.8, 4.01, 36.36], [4.04, 7.19, 35.57], [3.51, 4.65, 35.37], [1.85, 7.85, 34.59], [0.14, 3.49, 34.36], [2.94, 6.2, 33.96], [1.17, 5.19, 33.78], [4.37, 7.37, 32.95], [3.89, 4.52, 32.79], [2.13, 6.86, 32.01], [0.53, 5.61, 31.75], [3.11, 8.43, 31.26], [1.49, 3.95, 31.31], [4.6, 7.18, 30.36], [1.56, 10.29, 50.85], [4.33, 2.22, 50.41], [2.72, 8.95, 49.92], [0.5, 0.7, 49.66], [3.88, 10.36, 49.21], [2.03, 1.84, 48.76], [1.59, 9.86, 48.29], [4.73, 1.29, 47.62], [3.02, 0.19, 47.34], [0.9, 2.91, 46.99], [4.11, 9.46, 46.69], [2.42, 1.75, 46.01], [1.91, 10.09, 45.73], [0.24, 2.38, 44.96], [3.4, 8.88, 44.74], [1.31, 0.71, 44.35], [4.48, 10.54, 44.13], [2.82, 1.88, 43.36], [2.28, 9.93, 43.15], [0.63, 1.27, 42.37], [3.8, 0.22, 42.15], [1.71, 2.94, 41.77], [4.87, 9.44, 41.55], [3.24, 1.76, 40.76], [2.7, 10.08, 40.55], [1.06, 2.39, 39.76], [4.22, 8.89, 39.55], [2.14, 0.72, 39.16], [0.41, 10.55, 38.94], [3.65, 1.89, 38.17], [3.11, 9.94, 37.96], [1.45, 1.29, 37.18], [4.62, 0.23, 36.96], [2.53, 2.95, 36.57], [0.8, 9.45, 36.36], [4.02, 1.74, 35.6], [3.51, 10.06, 35.32], [1.85, 2.39, 34.61], [0.11, 8.87, 34.3], [2.87, 0.72, 34.0], [1.12, 10.57, 33.77], [4.36, 1.93, 33.07], [3.82, 9.94, 32.56], [2.12, 1.34, 32.1], [0.49, 0.28, 31.72], [3.29, 2.86, 31.49], [1.45, 9.55, 31.0], [4.37, 1.48, 30.5]], "relaxed_positions_A": [[4.5, 2.46, 6.75], [2.45, 1.32, 7.79], [3.93, 1.81, 7.92], [1.43, 0.25, 8.59], [4.66, 0.5, 8.43], [3.94, 2.71, 9.22], [3.71, 8.45, 9.13], [1.91, 10.12, 9.85], [3.44, 2.73, 10.82], [2.85, 8.9, 10.21], [1.88, 7.85, 10.8], [1.77, 2.13, 10.99], [3.64, 9.49, 11.46], [3.63, 4.21, 11.64], [4.44, 1.39, 11.94], [4.46, 6.53, 12.04], [1.08, 1.71, 12.29], [1.15, 7.26, 12.22], [3.46, 10.72, 12.6], [3.58, 5.42, 12.59], [1.81, 0.49, 12.85], [2.15, 5.9, 12.78], [1.1, 2.86, 13.28], [1.08, 8.54, 13.44], [4.1, 4.93, 13.95], [4.2, 10.21, 14.08], [0.19, 3.63, 14.57], [0.19, 9.07, 14.57], [4.2, 7.92, 15.05], [4.1, 2.33, 15.18], [1.08, 9.58, 15.69], [1.15, 4.3, 15.84], [2.15, 1.3, 16.31], [1.99, 6.59, 16.32], [3.57, 1.81, 16.52], [3.57, 7.26, 16.52], [1.13, 0.0, 16.85], [1.13, 5.44, 16.85], [4.43, 0.67, 17.05], [4.6, 5.95, 17.06], [3.6, 2.96, 17.53], [3.53, 8.56, 17.68], [1.66, 4.93, 18.18], [1.75, 10.21, 18.32], [2.63, 3.63, 18.8], [2.64, 9.07, 18.8], [1.75, 7.92, 19.28], [1.66, 2.33, 19.42], [3.53, 9.58, 19.93], [3.6, 4.3, 20.08], [4.6, 1.3, 20.54], [4.43, 6.59, 20.56], [1.13, 1.81, 20.75], [1.13, 7.26, 20.76], [3.57, 0.0, 21.08], [3.57, 5.44, 21.09], [1.99, 0.67, 21.28], [2.15, 5.95, 21.3], [1.15, 2.96, 21.76], [1.08, 8.56, 21.91], [4.1, 4.93, 22.42], [4.2, 10.21, 22.56], [0.19, 3.63, 23.04], [0.19, 9.07, 23.04], [4.2, 7.92, 23.52], [4.1, 2.33, 23.66], [1.07, 9.61, 24.19], [1.22, 4.31, 24.23], [2.26, 1.33, 24.99], [1.8, 6.74, 24.39], [3.69, 1.86, 25.06], [3.4, 7.29, 24.92], [1.25, 10.85, 25.46], [1.11, 5.57, 25.08], [4.58, 0.74, 25.59], [4.47, 5.84, 25.38], [3.82, 3.1, 25.95], [3.22, 8.22, 26.34], [1.84, 5.3, 26.38], [1.85, 10.17, 26.94], [3.37, 4.51, 26.81], [2.32, 8.8, 27.49], [1.05, 7.91, 27.56], [3.08, 8.8, 28.78], [2.67, 3.82, 28.32], [4.05, 5.73, 28.07], [0.4, 6.91, 28.82], [3.03, 5.03, 29.17], [1.86, 5.98, 29.38], [3.93, 4.65, 30.31], [1.57, 4.84, 50.88], [4.35, 7.65, 50.45], [2.73, 3.49, 49.95], [0.51, 6.13, 49.69], [3.89, 4.91, 49.24], [2.04, 7.27, 48.79], [1.61, 4.41, 48.32], [4.74, 6.72, 47.66], [3.03, 5.62, 47.37], [0.91, 8.34, 47.02], [4.12, 4.01, 46.72], [2.43, 7.18, 46.04], [1.92, 4.64, 45.76], [0.25, 7.81, 44.99], [3.41, 3.43, 44.77], [1.32, 6.14, 44.39], [4.49, 5.09, 44.16], [2.83, 7.31, 43.39], [2.3, 4.48, 43.18], [0.64, 6.71, 42.4], [3.81, 5.65, 42.19], [1.72, 8.37, 41.8], [4.88, 3.99, 41.58], [3.25, 7.19, 40.8], [2.71, 4.63, 40.59], [1.07, 7.82, 39.8], [4.23, 3.44, 39.58], [2.15, 6.15, 39.19], [0.42, 5.1, 38.97], [3.66, 7.32, 38.2], [3.12, 4.49, 37.99], [1.47, 6.72, 37.21], [4.63, 5.66, 36.99], [2.55, 8.38, 36.6], [0.81, 4.0, 36.39], [4.06, 7.18, 35.6], [3.51, 4.65, 35.4], [1.86, 7.84, 34.61], [0.14, 3.47, 34.41], [2.95, 6.18, 34.01], [1.19, 5.18, 33.8], [4.37, 7.36, 32.98], [3.9, 4.5, 32.83], [2.14, 6.83, 32.02], [0.54, 5.59, 31.8], [3.12, 8.41, 31.32], [1.52, 3.96, 31.3], [4.6, 7.17, 30.37], [1.57, 10.28, 50.88], [4.35, 2.21, 50.45], [2.73, 8.94, 49.95], [0.51, 0.69, 49.69], [3.89, 10.35, 49.24], [2.04, 1.83, 48.79], [1.61, 9.85, 48.32], [4.74, 1.28, 47.66], [3.03, 0.18, 47.37], [0.91, 2.9, 47.02], [4.12, 9.45, 46.72], [2.43, 1.74, 46.04], [1.92, 10.08, 45.76], [0.25, 2.37, 44.99], [3.41, 8.87, 44.77], [1.32, 0.7, 44.39], [4.49, 10.53, 44.16], [2.83, 1.87, 43.39], [2.3, 9.92, 43.18], [0.64, 1.26, 42.4], [3.81, 0.21, 42.19], [1.72, 2.93, 41.8], [4.88, 9.43, 41.58], [3.25, 1.74, 40.8], [2.71, 10.07, 40.59], [1.07, 2.38, 39.8], [4.23, 8.88, 39.58], [2.15, 0.71, 39.19], [0.42, 10.54, 38.97], [3.66, 1.88, 38.2], [3.12, 9.93, 37.99], [1.47, 1.28, 37.21], [4.63, 0.22, 36.99], [2.55, 2.94, 36.6], [0.81, 9.44, 36.39], [4.04, 1.73, 35.62], [3.51, 10.06, 35.35], [1.86, 2.39, 34.63], [0.13, 8.87, 34.34], [2.89, 0.71, 34.04], [1.13, 10.56, 33.8], [4.39, 1.9, 33.09], [3.84, 9.94, 32.59], [2.13, 1.34, 32.13], [0.5, 0.27, 31.76], [3.31, 2.84, 31.52], [1.47, 9.53, 31.05], [4.4, 1.48, 30.52]], "largest_force_eV_per_A": 0.055}, "notes_on_the_results": {"warnings": ["HfZrO₄'s bare levels, and so the dipole, are those of its partly filled plane, and may be far from a real surface's. So may the line-up, where the crystals hardly bond.", "The joined cell has rearranged, moving an atom of O in AlPO₄ by 1.3 Å, and another search could end elsewhere.", "Alone, the slab of AlPO₄ has rearranged, moving an atom of O by 1.8 Å. Its bare levels are that slab's, and the work is measured against it."]}, "run_times": ["structure search with the learned potential PET-MAD and D3 (186 atoms): 814 s on 16 vCPUs (AMD EPYC).", "r²SCAN+rVV10 potentials and edges of a bulk crystal in our DFT code, 2 runs (12 to 18 atoms): 5 to 6 s each on 16 vCPUs (AMD EPYC).", "HSE06 band edges of a bulk crystal in our DFT code, 2 runs (12 to 18 atoms): 9 to 13 s each on 16 vCPUs (AMD EPYC).", "r²SCAN+rVV10 relaxation of a slab in our DFT code, 5 runs (90 to 186 atoms): 62 to 1,062 s each on 16 vCPUs (AMD EPYC).", "r²SCAN+rVV10 single point of a slab in our DFT code, 5 runs (90 to 186 atoms): 55 to 137 s each on 16 vCPUs (AMD EPYC, Intel Xeon)."]}